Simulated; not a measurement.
{"series": "Single impacts of Ar at 25 eV on α-quartz SiO₂(0001) with 9.7 geminal silanols per nm², after 6.3 exchanges per nm² of OH for Cl, along the normal", "what_changes": "the aim", "about": "These values are gathered from the members' own records, and the series may have further members that aren't given here. A pair of members is compared in the methods that have both. The methods disagree on it if two put it in opposite orders, each by more than any stated margin, and it's otherwise too close to tell if one is within that margin. Signs are counted likewise. A percentage is null where the mean size is within the margin. Agreement between methods doesn't show that they're right.", "quantities": [{"quantity": "the share of its energy that the projectile takes away, in %", "methods_and_checks": ["Each value is from one trajectory of a neutral atom into a slab at rest, by Born–Oppenheimer dynamics in VASP in the functional that is named. It hasn't been checked against measurements. The periodic cells are small, which can change what leaves and the damage. Such cells were tested against much larger ones with Ar, on a learned potential. Where either cell lost an atom off its top, both lost as many in about 70%. The counts of broken bonds differed by 28% of their mean. Bonds are judged by distance."], "members": [{"member": "a point 0.1 Å from the highest Si atom", "note": "In r²SCAN: The Ar is reflected, and keeps 0.86 eV (3.4% of its energy). Knocked off the top: HCl (loose before the impact). Once relaxed, atoms of the slab that have moved by over 1 Å: 2 H (the deepest began 0.2 Å beneath the host's top), of which 1 took a like atom's place (1 with no change of bonds, as when a group turns). The furthest move is 1.55 Å. Bonds between its remaining atoms that are broken: none. New ones: none. Its own record lists a doubt.", "r²SCAN": 3.4}, {"member": "point 1 of an evenly scattered sequence", "note": "In r²SCAN: The Ar is reflected, and keeps 1.70 eV (6.8% of its energy). Nothing else leaves within 593 fs. No bond is left broken or new. Its own record lists a doubt.", "r²SCAN": 6.8}]}, {"quantity": "the projectile's greatest depth beneath the host's highest atom, in Å", "methods_and_checks": ["Each value is from one trajectory of a neutral atom into a slab at rest, by Born–Oppenheimer dynamics in VASP in the functional that is named. It hasn't been checked against measurements."], "members": [{"member": "a point 0.1 Å from the highest Si atom", "note": "Its own record lists a doubt.", "r²SCAN": -0.56}, {"member": "point 1 of an evenly scattered sequence", "note": "Its own record lists a doubt.", "r²SCAN": 2.46}]}, {"quantity": "the greatest kinetic energy of any of the slab's atoms, in eV", "methods_and_checks": ["Each value is from one trajectory of a neutral atom into a slab at rest, by Born–Oppenheimer dynamics in VASP in the functional that is named. It hasn't been checked against measurements."], "members": [{"member": "a point 0.1 Å from the highest Si atom", "note": "Its own record lists a doubt.", "r²SCAN": 14.45}, {"member": "point 1 of an evenly scattered sequence", "note": "Its own record lists a doubt.", "r²SCAN": 6.29}]}, {"quantity": "the potential energy at the step with the greatest force on the projectile, in eV", "methods_and_checks": ["Single points in VASP on structures from one r²SCAN trajectory for each member, counted from the slab at rest and the projectile far away. All the methods share those structures, and what an impact leaves is partly chance, so their agreement doesn't make a jump between members a trend. No such energy has been checked against a measurement."], "members": [{"member": "a point 0.1 Å from the highest Si atom", "note": "Its own record lists a doubt.", "r²SCAN": 11.56, "r²SCAN+rVV10": 11.39, "PBEsol": 10.8, "RPBE": 11.93}, {"member": "point 1 of an evenly scattered sequence", "note": "Its own record lists a doubt.", "r²SCAN": 10.15, "r²SCAN+rVV10": 9.91, "PBEsol": 9.53, "RPBE": 11.19}], "agreement": {"margin": 0.2, "all methods": {"on_each_member's_sign": {"agree": 2, "disagree": 0}, "on_each_pair's_order": {"agree": 1, "disagree": 0}}, "r²SCAN+rVV10 against r²SCAN": {"on_each_member's_sign": {"agree": 2, "disagree": 0}, "on_each_pair's_order": {"agree": 1, "disagree": 0}, "mean_difference": -0.205, "mean_absolute_difference_as_percent_of_the_mean_size": 1.9, "mean_absolute_difference_in_changes_between_members_as_percent_of_their_mean_size": 5.0}, "PBEsol against r²SCAN": {"on_each_member's_sign": {"agree": 2, "disagree": 0}, "on_each_pair's_order": {"agree": 1, "disagree": 0}, "mean_difference": -0.69, "mean_absolute_difference_as_percent_of_the_mean_size": 6.4, "mean_absolute_difference_in_changes_between_members_as_percent_of_their_mean_size": 9.9}, "RPBE against r²SCAN": {"on_each_member's_sign": {"agree": 2, "disagree": 0}, "on_each_pair's_order": {"agree": 1, "disagree": 0}, "mean_difference": 0.705, "mean_absolute_difference_as_percent_of_the_mean_size": 6.5, "mean_absolute_difference_in_changes_between_members_as_percent_of_their_mean_size": 47.5}}}]}